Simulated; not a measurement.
{"formula": "La4Ni4Bi3Sb5", "space_group": "P-4m2", "property": "orbital make-up of the electronic states", "method": {"name": "r²SCAN+rVV10, with Löwdin's projections of the states", "program": "our DFT code", "known_error": "In our tests on 61 crystals, our DFT code and VASP agreed within 0.05 eV on a centre and 1 point on a share nine times in ten, but another choice of orbitals often changes a share by 10 to 60% of itself, and typically moves a centre by 0.1 eV, or by 0.3 for an early metal's d and 0.7 for a metal's p."}, "notes": ["Our DFT code projects the states on free atoms' orbitals, made orthogonal by Löwdin's method, and our own script averages over energy, so counts and shares are approximate.", "A shell's centre is the mean energy of the middle 80% of its filled states, over all its element's atoms, and its marks are the means around their 10% and 90% points. Its count includes its share of the bonds, so a formally empty shell has one too.", "Energies are from the Fermi level, and states are counted down to −12 eV, or −17 for La 5d, Bi 6s, Bi 6p, Sb 5s and Sb 5p. A shell may have gaps between its marks, so its centre is a mean and needn't be a level. Weight in a distant band can pull a mark far out, and the centre too.", "Densities of states are of both spins, and are converged to about 5%, except beside narrow peaks and in dips. Those at the Fermi level are averaged over about 0.1 eV, so beside a steep edge they take in its tail.", "The rest of the states lies in shells that aren't named, such as most elements' outer s, or in no orbital, as between the atoms. Most metals' empty p shells aren't projected on, so their neighbours' counts and shares take in part of that weight.", "The d shell of La is wide enough to take in part of the neighbours' states, so its weight in the filled states and at the Fermi level can be too high.", "The f shell of La is empty in the free atom, so its count is mixed in from other states, and its weight in the filled states and at the Fermi level depends much on the projection.", "These states are calculated without spin–orbit coupling, which would split Bi 6p and Sb 5p."], "structure": {"cell": {"a": 4.457, "c": 20.1}, "sites": [["La", "2g", 0, 0.5, 0.135], ["La", "2g", 0, 0.5, 0.632], ["Ni", "2e", 0, 0, 0.2508], ["Ni", "2f", 0.5, 0.5, 0.251], ["Bi", "1a", 0, 0, 0], ["Bi", "1b", 0.5, 0.5, 0], ["Bi", "1c", 0.5, 0.5, 0.5], ["Sb", "1d", 0, 0, 0.5], ["Sb", "2g", 0, 0.5, 0.3128], ["Sb", "2g", 0, 0.5, 0.8109]], "relaxed_in": "r²SCAN+rVV10", "starting_structure": "a guess, made by putting other elements into another crystal's structure, and relaxing or resizing it with learned potentials"}, "values": {"filled_shells": {"La 5d": {"electrons_per_atom": 2.3, "centre_eV": null, "lower_mark_eV": null, "upper_mark_eV": -0.4}, "La 4f": {"electrons_per_atom": 0.2, "centre_eV": -1.64, "lower_mark_eV": -4.8, "upper_mark_eV": -0.2}, "Ni 3d": {"electrons_per_atom": 9.0, "centre_eV": -1.66, "lower_mark_eV": -3.1, "upper_mark_eV": -0.6}, "Bi 6s": {"electrons_per_atom": 1.7, "centre_eV": -10.8, "lower_mark_eV": -12.3, "upper_mark_eV": -6.4}, "Bi 6p": {"electrons_per_atom": 3.2, "centre_eV": -2.51, "lower_mark_eV": -6.0, "upper_mark_eV": -0.8}, "Sb 5s": {"electrons_per_atom": 1.6, "centre_eV": -9.67, "lower_mark_eV": -10.6, "upper_mark_eV": -6.3}, "Sb 5p": {"electrons_per_atom": 3.6, "centre_eV": -3.08, "lower_mark_eV": -4.9, "upper_mark_eV": -0.8}}, "states_at_the_fermi_level_per_eV_per_atom": 0.63, "mean_states_per_eV_per_atom_in_ranges_from_the_fermi_level": {"−1.5 to 0 eV": 1.06, "−0.3 to 0 eV": 0.73, "0 to 0.3 eV": 0.44, "0 to 1.5 eV": 0.35}, "shares_at_the_fermi_level_percent": {"Ni 3d": 37, "La 5d": 22, "Sb 5p": 22, "Bi 6p": 10, "La 4f": 4, "Bi 6s": 1, "Sb 5s": 1, "the rest": 3}, "states_at_the_fermi_level_per_eV_per_atom_of_its_element": {"La 5d": 0.56, "La 4f": 0.1, "Ni 3d": 0.93, "Bi 6s": 0.035, "Bi 6p": 0.35, "Sb 5s": 0.017, "Sb 5p": 0.44}}, "ground_state": {"method": "r²SCAN+rVV10", "program": "our DFT code", "energy_above_hull_meV_per_atom": 11, "magnetic_order": "none"}, "notes_on_the_results": {"notes": ["Part of La 5d lies far down, among the s bands, which pull its lower mark down to −8.0 eV, and can pull its centre too, which comes out at −2.48 eV, so neither is given as a value.", "Within 1.5 eV of the Fermi level the density of states, per eV and atom and averaged over about 0.1 eV, is highest (2.56) at the lower end of that range. Within 1.5 eV of the Fermi level it is lowest (0.22) at +1.25 eV."]}, "run_times": {"this_property": ["Our DFT code, r²SCAN+rVV10 single point with density of states (16 atoms, 192 k-points, 900-point k-mesh for the density of states): 84 s on 16 vCPUs (AMD EPYC)."]}}